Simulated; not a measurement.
{"series": "Diffusion of Si along interfaces of Cu (fcc)", "what_changes": "the liner or cap", "about": "These values are gathered from the members' own records, and the series may have further members that aren't given here. A pair of members is compared in the methods that have both. The methods disagree on it if two put it in opposite orders, each by more than any stated margin, and it's otherwise too close to tell if one is within that margin. Signs are counted likewise. A percentage is null where the mean size is within the margin. Agreement between methods doesn't show that they're right.", "quantities": [{"quantity": "activation energy in the easiest direction, in eV", "methods_and_checks": [{"for": ["coincidence interface of Cu(001) with TiN(001)", "coincidence interface of Cu(111) with Al-terminated α-Al2O3(0001)", "coincidence interface of Cu(111) with C-terminated 3C-SiC(-1-1-1)", "coincidence interface of Cu(111) with N-terminated TiN(111)", "coincidence interface of Cu(111) with N-terminated WC-type TaN(0001)", "coincidence interface of Cu(111) with N-terminated wurtzite AlN(000-1)", "coincidence interface of Cu(111) with O-terminated α-quartz SiO2(0001)", "coincidence interface of Cu(111) with Ru(0001)", "coincidence interface of Cu(111) with Si-terminated 3C-SiC(111)", "coincidence interface of Cu(111) with Ta-terminated WC-type TaN(0001)", "coincidence interface of Cu(111) with Ta-terminated trigonal Ta2N(0001)", "coincidence interface of Cu(111) with Ti(0001)", "coincidence interface of Cu(111) with Ti-terminated TiN(111)", "coincidence interface of Cu(111) with bcc Ta(110)", "coincidence interface of Cu(111) with β-Si3N4(0001)"], "about": "r²SCAN forms and saddles in the DFT code, from a learned potential's search, with the other methods as single points on those structures, scaled to their own lattices. They're at 0 K, with one defect in a small periodic cell. Each activation energy counts from the lowest state in its own cell, so an interface that binds the mover can have a higher one than the crystal and still carry more. H, B, C, N and O were made to travel only as interstitials. Guests weren't tried inside the liner or cap. This sort missed its lab check, of activation energies along wires' interfaces. Differences between liners or caps were off by 0.39 eV, or 128% of their measured size. Real liners and caps are often amorphous, and ours are crystals."}, {"for": ["coincidence interface of Cu(111) with two sheets of graphene"], "about": "r²SCAN+rVV10 forms and saddles in the DFT code, from a learned potential's search, with the other methods as single points on those structures, scaled to their own lattices. They're at 0 K, with one defect in a small periodic cell. Each activation energy counts from the lowest state in its own cell, so an interface that binds the mover can have a higher one than the crystal and still carry more. H, B, C, N and O were made to travel only as interstitials. Guests weren't tried inside the liner or cap. This sort missed its lab check, of activation energies along wires' interfaces. Differences between liners or caps were off by 0.39 eV, or 128% of their measured size. Real liners and caps are often amorphous, and ours are crystals."}], "members": [{"member": "coincidence interface of Cu(001) with TiN(001)", "r²SCAN": 1.08, "PBEsol": 1.05, "RPBE": 0.97}, {"member": "coincidence interface of Cu(111) with Al-terminated α-Al2O3(0001)", "note": "For Si in place of Cu, with one Cu vacancy, at the interface: the host can rebuild around it into a structure that is 0.20 eV lower in r²SCAN, at the relaxations' settings. That was set aside, so its forms here are only metastable, and a route through rebuilt ones might have a lower top. For Si as an interstitial, or on a site beside an interstitial Cu atom, at the interface: at its highest point in either direction the two sides have sheared by 0.5 Å, which one defect couldn't do to a wide interface, so that barrier may depend on the cell's width. For Si as an interstitial, or on a site beside an interstitial Cu atom, at the interface: the host can rebuild around it into a structure that is 1.48 eV lower in r²SCAN, at the relaxations' settings. That was set aside, so its forms here are only metastable, and a route through rebuilt ones might have a lower top. ", "r²SCAN": 1.97, "PBEsol": 2.08, "RPBE": 1.65}, {"member": "coincidence interface of Cu(111) with C-terminated 3C-SiC(-1-1-1)", "note": "For Si in place of Cu, with one Cu vacancy, at the interface: at its highest point in either direction the two sides have sheared by 0.6 Å, which one defect couldn't do to a wide interface, so that barrier may depend on the cell's width. For Si in place of Cu, with one Cu vacancy, at the interface: its highest hop along [-101] moves 3 atoms at once, by 7.8 Å in all, in a cell only 9.1 Å wide, so its barrier may depend on that width.", "r²SCAN": 1.83, "PBEsol": 1.94, "RPBE": 1.48}, {"member": "coincidence interface of Cu(111) with N-terminated TiN(111)", "r²SCAN": 1.07, "PBEsol": 1.16, "RPBE": 0.8}, {"member": "coincidence interface of Cu(111) with N-terminated WC-type TaN(0001)", "r²SCAN": 1.23, "PBEsol": 1.33, "RPBE": 1.0}, {"member": "coincidence interface of Cu(111) with N-terminated wurtzite AlN(000-1)", "r²SCAN": 1.34, "PBEsol": 1.05, "RPBE": 1.38}, {"member": "coincidence interface of Cu(111) with O-terminated α-quartz SiO2(0001)", "note": "For Si in place of Cu, with one Cu vacancy, at the interface: the host can rebuild around it into a structure that is 0.27 eV lower in r²SCAN, at the relaxations' settings. That was set aside, so its forms here are only metastable, and a route through rebuilt ones might have a lower top.", "r²SCAN": 1.3, "PBEsol": 1.29, "RPBE": 1.66}, {"member": "coincidence interface of Cu(111) with Ru(0001)", "note": "This cell has three times the area of our usual one for this interface, in which a defect can join its own image, so other movers' values in that one aren't strictly comparable.", "PBEsol": 1.56, "RPBE": 1.3}, {"member": "coincidence interface of Cu(111) with Si-terminated 3C-SiC(111)", "r²SCAN": 1.99, "PBEsol": 2.08, "RPBE": 1.77}, {"member": "coincidence interface of Cu(111) with Ta-terminated WC-type TaN(0001)", "note": "For Si in place of Cu, with one Cu vacancy, at the interface: in this narrow cell it can travel through its periodic image, by a closed row of displaced atoms or by leaving a part of itself behind, which is no lone defect's route. Such forms, and the hops whose proposed paths do so, were set aside. ", "r²SCAN": 1.18, "PBEsol": 1.26, "RPBE": 1.01}, {"member": "coincidence interface of Cu(111) with Ta-terminated trigonal Ta2N(0001)", "note": "This cell has three times the area of our usual one for this interface, in which a defect can join its own image, so other movers' values in that one aren't strictly comparable.", "r²SCAN": 1.49, "PBEsol": 1.56, "RPBE": 1.39}, {"member": "coincidence interface of Cu(111) with Ti(0001)", "note": "For Si in place of Cu, with one Cu vacancy, at the interface: in this narrow cell it can travel through its periodic image, by a closed row of displaced atoms or by leaving a part of itself behind, which is no lone defect's route. Such forms, and the hops whose proposed paths do so, were set aside. For Si in place of Cu, with one Cu vacancy, at the interface: in its lowest form the two sides have sheared by 0.4 Å, which one defect couldn't do to a wide interface, so its energy depends on the cell's coverage. For Si as an interstitial, or on a site beside an interstitial Cu atom, at the interface: in this narrow cell its displaced atoms can form a row that closes on its own image, which is no lone defect. Such forms were set aside, with the hops whose proposed paths pass them, though one such form lies 0.80 eV lower in r²SCAN, at the relaxations' settings. For Si as an interstitial, or on a site beside an interstitial Cu atom, at the interface: it probably lies lower just beyond the searched zone, so it may not stay at the interface.", "r²SCAN": 1.64, "PBEsol": 1.65, "RPBE": 1.43}, {"member": "coincidence interface of Cu(111) with Ti-terminated TiN(111)", "note": "For Si in place of Cu, with one Cu vacancy, at the interface: in this narrow cell it can travel through its periodic image, by a closed row of displaced atoms or by leaving a part of itself behind, which is no lone defect's route. Such forms, and the hops whose proposed paths do so, were set aside. ", "r²SCAN": 1.55, "PBEsol": 1.66, "RPBE": 1.37}, {"member": "coincidence interface of Cu(111) with bcc Ta(110)", "note": "For Si in place of Cu, with one Cu vacancy, at the interface: at its highest point in either direction the two sides have sheared by 0.7 Å, which one defect couldn't do to a wide interface, so that barrier may depend on the cell's width. For Si in place of Cu, with one Cu vacancy, at the interface: its highest hop along [-101] moves 3 atoms at once, by 7.2 Å in all, in a cell only 8.8 Å wide, so its barrier may depend on that width.", "r²SCAN": 1.49, "PBEsol": 1.52}, {"member": "coincidence interface of Cu(111) with two sheets of graphene", "r²SCAN+rVV10": 1.76, "rev-vdW-DF2": 1.47, "RPBE+D4": 2.0}, {"member": "coincidence interface of Cu(111) with β-Si3N4(0001)", "r²SCAN": 1.83, "PBEsol": 1.83, "RPBE": 1.65}]}, {"quantity": "segregation energy of the lowest state, in eV (negative where it's bound)"}, {"quantity": "activation energy in the easiest direction less the perfect crystal's, in eV", "methods_and_checks": [{"for": ["coincidence interface of Cu(001) with TiN(001)", "coincidence interface of Cu(111) with Al-terminated α-Al2O3(0001)", "coincidence interface of Cu(111) with C-terminated 3C-SiC(-1-1-1)", "coincidence interface of Cu(111) with N-terminated TiN(111)", "coincidence interface of Cu(111) with N-terminated WC-type TaN(0001)", "coincidence interface of Cu(111) with N-terminated wurtzite AlN(000-1)", "coincidence interface of Cu(111) with O-terminated α-quartz SiO2(0001)", "coincidence interface of Cu(111) with Ru(0001)", "coincidence interface of Cu(111) with Si-terminated 3C-SiC(111)", "coincidence interface of Cu(111) with Ta-terminated WC-type TaN(0001)", "coincidence interface of Cu(111) with Ta-terminated trigonal Ta2N(0001)", "coincidence interface of Cu(111) with Ti(0001)", "coincidence interface of Cu(111) with Ti-terminated TiN(111)", "coincidence interface of Cu(111) with bcc Ta(110)", "coincidence interface of Cu(111) with β-Si3N4(0001)"], "about": "r²SCAN forms and saddles in the DFT code, from a learned potential's search, with the other methods as single points on those structures, scaled to their own lattices. They're at 0 K, with one defect in a small periodic cell. Each activation energy counts from the lowest state in its own cell, so an interface that binds the mover can have a higher one than the crystal and still carry more. H, B, C, N and O were made to travel only as interstitials. Guests weren't tried inside the liner or cap. This sort missed its lab check, of activation energies along wires' interfaces. Differences between liners or caps were off by 0.39 eV, or 128% of their measured size. Real liners and caps are often amorphous, and ours are crystals."}, {"for": ["coincidence interface of Cu(111) with two sheets of graphene"], "about": "r²SCAN+rVV10 forms and saddles in the DFT code, from a learned potential's search, with the other methods as single points on those structures, scaled to their own lattices. They're at 0 K, with one defect in a small periodic cell. Each activation energy counts from the lowest state in its own cell, so an interface that binds the mover can have a higher one than the crystal and still carry more. H, B, C, N and O were made to travel only as interstitials. Guests weren't tried inside the liner or cap. This sort missed its lab check, of activation energies along wires' interfaces. Differences between liners or caps were off by 0.39 eV, or 128% of their measured size. Real liners and caps are often amorphous, and ours are crystals."}], "members": [{"member": "coincidence interface of Cu(001) with TiN(001)", "r²SCAN": -0.74, "PBEsol": -0.82, "RPBE": -0.59}, {"member": "coincidence interface of Cu(111) with Al-terminated α-Al2O3(0001)", "note": "For Si in place of Cu, with one Cu vacancy, at the interface: the host can rebuild around it into a structure that is 0.20 eV lower in r²SCAN, at the relaxations' settings. That was set aside, so its forms here are only metastable, and a route through rebuilt ones might have a lower top. For Si as an interstitial, or on a site beside an interstitial Cu atom, at the interface: at its highest point in either direction the two sides have sheared by 0.5 Å, which one defect couldn't do to a wide interface, so that barrier may depend on the cell's width. For Si as an interstitial, or on a site beside an interstitial Cu atom, at the interface: the host can rebuild around it into a structure that is 1.48 eV lower in r²SCAN, at the relaxations' settings. That was set aside, so its forms here are only metastable, and a route through rebuilt ones might have a lower top. ", "r²SCAN": 0.16, "PBEsol": 0.22, "RPBE": 0.08}, {"member": "coincidence interface of Cu(111) with C-terminated 3C-SiC(-1-1-1)", "note": "For Si in place of Cu, with one Cu vacancy, at the interface: at its highest point in either direction the two sides have sheared by 0.6 Å, which one defect couldn't do to a wide interface, so that barrier may depend on the cell's width. For Si in place of Cu, with one Cu vacancy, at the interface: its highest hop along [-101] moves 3 atoms at once, by 7.8 Å in all, in a cell only 9.1 Å wide, so its barrier may depend on that width.", "r²SCAN": 0.01, "PBEsol": 0.08, "RPBE": -0.08}, {"member": "coincidence interface of Cu(111) with N-terminated TiN(111)", "r²SCAN": -0.75, "PBEsol": -0.71, "RPBE": -0.76}, {"member": "coincidence interface of Cu(111) with N-terminated WC-type TaN(0001)", "r²SCAN": -0.58, "PBEsol": -0.54, "RPBE": -0.56}, {"member": "coincidence interface of Cu(111) with N-terminated wurtzite AlN(000-1)", "r²SCAN": -0.48, "PBEsol": -0.82, "RPBE": -0.18}, {"member": "coincidence interface of Cu(111) with O-terminated α-quartz SiO2(0001)", "note": "For Si in place of Cu, with one Cu vacancy, at the interface: the host can rebuild around it into a structure that is 0.27 eV lower in r²SCAN, at the relaxations' settings. That was set aside, so its forms here are only metastable, and a route through rebuilt ones might have a lower top.", "r²SCAN": -0.52, "PBEsol": -0.57, "RPBE": 0.1}, {"member": "coincidence interface of Cu(111) with Ru(0001)", "note": "This cell has three times the area of our usual one for this interface, in which a defect can join its own image, so other movers' values in that one aren't strictly comparable.", "r²SCAN": -0.35, "PBEsol": -0.3, "RPBE": -0.26}, {"member": "coincidence interface of Cu(111) with Si-terminated 3C-SiC(111)", "r²SCAN": 0.18, "PBEsol": 0.21, "RPBE": 0.21}, {"member": "coincidence interface of Cu(111) with Ta-terminated WC-type TaN(0001)", "note": "For Si in place of Cu, with one Cu vacancy, at the interface: in this narrow cell it can travel through its periodic image, by a closed row of displaced atoms or by leaving a part of itself behind, which is no lone defect's route. Such forms, and the hops whose proposed paths do so, were set aside. ", "r²SCAN": -0.63, "PBEsol": -0.61, "RPBE": -0.55}, {"member": "coincidence interface of Cu(111) with Ta-terminated trigonal Ta2N(0001)", "note": "This cell has three times the area of our usual one for this interface, in which a defect can join its own image, so other movers' values in that one aren't strictly comparable.", "r²SCAN": -0.33, "PBEsol": -0.31, "RPBE": -0.17}, {"member": "coincidence interface of Cu(111) with Ti(0001)", "note": "For Si in place of Cu, with one Cu vacancy, at the interface: in this narrow cell it can travel through its periodic image, by a closed row of displaced atoms or by leaving a part of itself behind, which is no lone defect's route. Such forms, and the hops whose proposed paths do so, were set aside. For Si in place of Cu, with one Cu vacancy, at the interface: in its lowest form the two sides have sheared by 0.4 Å, which one defect couldn't do to a wide interface, so its energy depends on the cell's coverage. For Si as an interstitial, or on a site beside an interstitial Cu atom, at the interface: in this narrow cell its displaced atoms can form a row that closes on its own image, which is no lone defect. Such forms were set aside, with the hops whose proposed paths pass them, though one such form lies 0.80 eV lower in r²SCAN, at the relaxations' settings. For Si as an interstitial, or on a site beside an interstitial Cu atom, at the interface: it probably lies lower just beyond the searched zone, so it may not stay at the interface.", "r²SCAN": -0.18, "PBEsol": -0.21, "RPBE": -0.13}, {"member": "coincidence interface of Cu(111) with Ti-terminated TiN(111)", "note": "For Si in place of Cu, with one Cu vacancy, at the interface: in this narrow cell it can travel through its periodic image, by a closed row of displaced atoms or by leaving a part of itself behind, which is no lone defect's route. Such forms, and the hops whose proposed paths do so, were set aside. ", "r²SCAN": -0.27, "PBEsol": -0.21, "RPBE": -0.19}, {"member": "coincidence interface of Cu(111) with bcc Ta(110)", "note": "For Si in place of Cu, with one Cu vacancy, at the interface: at its highest point in either direction the two sides have sheared by 0.7 Å, which one defect couldn't do to a wide interface, so that barrier may depend on the cell's width. For Si in place of Cu, with one Cu vacancy, at the interface: its highest hop along [-101] moves 3 atoms at once, by 7.2 Å in all, in a cell only 8.8 Å wide, so its barrier may depend on that width.", "r²SCAN": -0.32, "PBEsol": -0.35, "RPBE": -0.24}, {"member": "coincidence interface of Cu(111) with two sheets of graphene", "r²SCAN+rVV10": -0.16, "rev-vdW-DF2": -0.15, "RPBE+D4": -0.4}, {"member": "coincidence interface of Cu(111) with β-Si3N4(0001)", "r²SCAN": 0.02, "PBEsol": -0.03, "RPBE": 0.09}], "agreement": {"margin": 0.05, "all methods": {"on_each_member's_sign": {"agree": 13, "disagree": 2, "too_close_to_tell": 1}, "on_each_pair's_order": {"agree": 70, "disagree": 13, "too_close_to_tell": 22}}, "PBEsol against r²SCAN": {"on_each_member's_sign": {"agree": 13, "disagree": 0, "too_close_to_tell": 2}, "on_each_pair's_order": {"agree": 89, "disagree": 3, "too_close_to_tell": 13}, "mean_difference": -0.0127, "mean_absolute_difference_as_percent_of_the_mean_size": 17.6, "mean_absolute_difference_in_changes_between_members_as_percent_of_their_mean_size": 26.4}, "RPBE against r²SCAN": {"on_each_member's_sign": {"agree": 12, "disagree": 1, "too_close_to_tell": 2}, "on_each_pair's_order": {"agree": 77, "disagree": 8, "too_close_to_tell": 20}, "mean_difference": 0.103, "mean_absolute_difference_as_percent_of_the_mean_size": 34.6, "mean_absolute_difference_in_changes_between_members_as_percent_of_their_mean_size": 46.7}}}, {"quantity": "activation energy of that mover's dilute flux in the easiest direction less the perfect crystal's, in eV (with the segregation energy counted)", "methods_and_checks": [{"for": ["coincidence interface of Cu(001) with TiN(001)", "coincidence interface of Cu(111) with Al-terminated α-Al2O3(0001)", "coincidence interface of Cu(111) with C-terminated 3C-SiC(-1-1-1)", "coincidence interface of Cu(111) with N-terminated TiN(111)", "coincidence interface of Cu(111) with N-terminated WC-type TaN(0001)", "coincidence interface of Cu(111) with N-terminated wurtzite AlN(000-1)", "coincidence interface of Cu(111) with O-terminated α-quartz SiO2(0001)", "coincidence interface of Cu(111) with Ru(0001)", "coincidence interface of Cu(111) with Si-terminated 3C-SiC(111)", "coincidence interface of Cu(111) with Ta-terminated WC-type TaN(0001)", "coincidence interface of Cu(111) with Ta-terminated trigonal Ta2N(0001)", "coincidence interface of Cu(111) with Ti(0001)", "coincidence interface of Cu(111) with Ti-terminated TiN(111)", "coincidence interface of Cu(111) with bcc Ta(110)", "coincidence interface of Cu(111) with β-Si3N4(0001)"], "about": "r²SCAN forms and saddles in the DFT code, from a learned potential's search, with the other methods as single points on those structures, scaled to their own lattices. They're at 0 K, with one defect in a small periodic cell. Each activation energy counts from the lowest state in its own cell, so an interface that binds the mover can have a higher one than the crystal and still carry more. H, B, C, N and O were made to travel only as interstitials. Guests weren't tried inside the liner or cap. This sort missed its lab check, of activation energies along wires' interfaces. Differences between liners or caps were off by 0.39 eV, or 128% of their measured size. Real liners and caps are often amorphous, and ours are crystals."}, {"for": ["coincidence interface of Cu(111) with two sheets of graphene"], "about": "r²SCAN+rVV10 forms and saddles in the DFT code, from a learned potential's search, with the other methods as single points on those structures, scaled to their own lattices. They're at 0 K, with one defect in a small periodic cell. Each activation energy counts from the lowest state in its own cell, so an interface that binds the mover can have a higher one than the crystal and still carry more. H, B, C, N and O were made to travel only as interstitials. Guests weren't tried inside the liner or cap. This sort missed its lab check, of activation energies along wires' interfaces. Differences between liners or caps were off by 0.39 eV, or 128% of their measured size. Real liners and caps are often amorphous, and ours are crystals."}], "members": [{"member": "coincidence interface of Cu(001) with TiN(001)", "r²SCAN": -1.08, "PBEsol": -1.09, "RPBE": -0.93}, {"member": "coincidence interface of Cu(111) with Al-terminated α-Al2O3(0001)", "note": "For Si in place of Cu, with one Cu vacancy, at the interface: the host can rebuild around it into a structure that is 0.20 eV lower in r²SCAN, at the relaxations' settings. That was set aside, so its forms here are only metastable, and a route through rebuilt ones might have a lower top. For Si as an interstitial, or on a site beside an interstitial Cu atom, at the interface: at its highest point in either direction the two sides have sheared by 0.5 Å, which one defect couldn't do to a wide interface, so that barrier may depend on the cell's width. For Si as an interstitial, or on a site beside an interstitial Cu atom, at the interface: the host can rebuild around it into a structure that is 1.48 eV lower in r²SCAN, at the relaxations' settings. That was set aside, so its forms here are only metastable, and a route through rebuilt ones might have a lower top. "}, {"member": "coincidence interface of Cu(111) with C-terminated 3C-SiC(-1-1-1)", "note": "For Si in place of Cu, with one Cu vacancy, at the interface: at its highest point in either direction the two sides have sheared by 0.6 Å, which one defect couldn't do to a wide interface, so that barrier may depend on the cell's width. For Si in place of Cu, with one Cu vacancy, at the interface: its highest hop along [-101] moves 3 atoms at once, by 7.8 Å in all, in a cell only 9.1 Å wide, so its barrier may depend on that width.", "r²SCAN": -0.55, "PBEsol": -0.47, "RPBE": -0.61}, {"member": "coincidence interface of Cu(111) with N-terminated TiN(111)", "r²SCAN": -1.0, "PBEsol": -1.07, "RPBE": -1.07}, {"member": "coincidence interface of Cu(111) with N-terminated WC-type TaN(0001)", "r²SCAN": -1.08, "PBEsol": -1.06, "RPBE": -1.04}, {"member": "coincidence interface of Cu(111) with N-terminated wurtzite AlN(000-1)", "r²SCAN": -1.02, "PBEsol": -1.4, "RPBE": -0.74}, {"member": "coincidence interface of Cu(111) with O-terminated α-quartz SiO2(0001)", "note": "For Si in place of Cu, with one Cu vacancy, at the interface: the host can rebuild around it into a structure that is 0.27 eV lower in r²SCAN, at the relaxations' settings. That was set aside, so its forms here are only metastable, and a route through rebuilt ones might have a lower top.", "r²SCAN": -2.16, "PBEsol": -2.11, "RPBE": -1.56}, {"member": "coincidence interface of Cu(111) with Ru(0001)", "note": "This cell has three times the area of our usual one for this interface, in which a defect can join its own image, so other movers' values in that one aren't strictly comparable.", "r²SCAN": -0.86, "PBEsol": -0.79, "RPBE": -0.76}, {"member": "coincidence interface of Cu(111) with Si-terminated 3C-SiC(111)", "r²SCAN": -0.17, "PBEsol": -0.04, "RPBE": -0.13}, {"member": "coincidence interface of Cu(111) with Ta-terminated WC-type TaN(0001)", "note": "For Si in place of Cu, with one Cu vacancy, at the interface: in this narrow cell it can travel through its periodic image, by a closed row of displaced atoms or by leaving a part of itself behind, which is no lone defect's route. Such forms, and the hops whose proposed paths do so, were set aside. ", "r²SCAN": -1.21, "PBEsol": -1.11, "RPBE": -1.09}, {"member": "coincidence interface of Cu(111) with Ta-terminated trigonal Ta2N(0001)", "note": "This cell has three times the area of our usual one for this interface, in which a defect can join its own image, so other movers' values in that one aren't strictly comparable.", "r²SCAN": -0.78, "PBEsol": -0.7, "RPBE": -0.65}, {"member": "coincidence interface of Cu(111) with Ti(0001)", "note": "For Si in place of Cu, with one Cu vacancy, at the interface: in this narrow cell it can travel through its periodic image, by a closed row of displaced atoms or by leaving a part of itself behind, which is no lone defect's route. Such forms, and the hops whose proposed paths do so, were set aside. For Si in place of Cu, with one Cu vacancy, at the interface: in its lowest form the two sides have sheared by 0.4 Å, which one defect couldn't do to a wide interface, so its energy depends on the cell's coverage. For Si as an interstitial, or on a site beside an interstitial Cu atom, at the interface: in this narrow cell its displaced atoms can form a row that closes on its own image, which is no lone defect. Such forms were set aside, with the hops whose proposed paths pass them, though one such form lies 0.80 eV lower in r²SCAN, at the relaxations' settings. For Si as an interstitial, or on a site beside an interstitial Cu atom, at the interface: it probably lies lower just beyond the searched zone, so it may not stay at the interface.", "r²SCAN": -0.59, "PBEsol": -0.58, "RPBE": -0.51}, {"member": "coincidence interface of Cu(111) with Ti-terminated TiN(111)", "note": "For Si in place of Cu, with one Cu vacancy, at the interface: in this narrow cell it can travel through its periodic image, by a closed row of displaced atoms or by leaving a part of itself behind, which is no lone defect's route. Such forms, and the hops whose proposed paths do so, were set aside. ", "r²SCAN": -0.86, "PBEsol": -0.76, "RPBE": -0.73}, {"member": "coincidence interface of Cu(111) with bcc Ta(110)", "note": "For Si in place of Cu, with one Cu vacancy, at the interface: at its highest point in either direction the two sides have sheared by 0.7 Å, which one defect couldn't do to a wide interface, so that barrier may depend on the cell's width. For Si in place of Cu, with one Cu vacancy, at the interface: its highest hop along [-101] moves 3 atoms at once, by 7.2 Å in all, in a cell only 8.8 Å wide, so its barrier may depend on that width.", "r²SCAN": -0.73, "PBEsol": -0.68, "RPBE": -0.61}, {"member": "coincidence interface of Cu(111) with two sheets of graphene", "r²SCAN+rVV10": -0.56, "rev-vdW-DF2": -0.48, "RPBE+D4": -0.69}, {"member": "coincidence interface of Cu(111) with β-Si3N4(0001)", "r²SCAN": -0.26, "PBEsol": -0.29, "RPBE": -0.24}]}]}